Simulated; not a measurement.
{"formula": "Sm3Os2O10", "space_group": "P-1", "property": "magnetic ground state among collinear orders", "method": {"name": "r²SCAN", "program": "our DFT code", "known_error": "On oxides and halides that come out as metals without a U in our tests, it told rightly whether a magnet has a net moment or is an antiferromagnet in 25 of 44, and gave moments to 32 of 38 that have no magnetic order. Its competing phases and elements may have used any of our builds. Put on one zero, their energies agreed within 0.13 meV per atom in nine of ten, but about one magnetic run in fifty ended in another state."}, "notes": ["The moments are spins alone, and a site's is that within a sphere whose radius is about 0.4 of its atom's shortest bond. That holds only a third to three quarters of a 4d or 5d ion's spin.", "A label such as O2 counts that element's sites, in the structure's order.", "The values with spin–orbit coupling rest on a further run, with no atom moved and the spins started along c. All the others leave it out. That run, and the one without it on the same k-points, are VASP's in r²SCAN, since our DFT code can't add it with our PAW files that hold 4f electrons in the core. VASP's hold them there too.", "Sm is calculated as trivalent, with its 4f electrons held in the core, so their moment and levels are left out. Its PAW file is pslibrary's, regenerated with an added f projector that was set by agreement with VASP.", "Without a U, r²SCAN can turn an insulating oxide or halide with moments into a metal.", "The ground state's values with spin–orbit coupling are our DFT code's without it, plus the changes that VASP finds in r²SCAN, since our DFT code can't add it with our PAW files that hold 4f electrons in the core.", "The magnetic orders were compared without spin–orbit coupling, which is strong on Os, and can change which is lowest.", "r²SCAN can give a metal moments that are too large, or that the real one lacks, and can choose the wrong order."], "caution": "Some of these results are doubtful; see the notes after them.", "values": {"magnetic_order_without_4f_moments": "antiferromagnetic", "kind_of_order_is_decided_in_this_method": false, "net_moment_without_4f_moments_μB_per_formula_unit": 0.0, "site_moments_without_4f_moments_μB": {"Os": [0.5, -0.5], "O2": [0.03, -0.03], "O1": [0.09, -0.09], "O4": [0.09, -0.09]}, "with_spin_orbit": {"sizes_of_spin_moments_without_4f_moments_μB": {"Os": 0.49}}, "without_it_on_the_same_k_points": {"sizes_of_spin_moments_without_4f_moments_μB": {"Os": 0.52}}, "list_of_orders": [{"order": "spins opposed in all of the Os–Os pairs at 2.40 Å, none at 5.29 Å and none at 5.51 Å", "energy_meV_per_magnetic_atom": -1.1}, {"order": "parallel spins (0.4 μB on only half of the Os)", "energy_meV_per_magnetic_atom": -0.7}, {"order": "spins opposed in none of the Os–Os pairs at 2.40 Å, none at 5.29 Å and all at 5.51 Å (0.2 μB on Os)", "energy_meV_per_magnetic_atom": -0.1}, {"order": "parallel spins (0.2 μB on Os)", "energy_meV_per_magnetic_atom": 0}, {"order": "the ground state's order (spins opposed in all of the Os–Os pairs at 2.40 Å, half at 5.29 Å and all at 5.51 Å)", "energy_meV_per_magnetic_atom": 8.9}]}, "structure": {"cell": {"a": 5.406, "b": 5.427, "c": 7.019, "alpha": 72.38, "beta": 71.71, "gamma": 89.49}, "sites": [["Sm", "1a", 0, 0, 0], ["Sm", "2i", 0.258, 0.7497, 0.5132], ["Os", "2i", 0.3636, 0.3677, 0.1746], ["O", "2i", 0.0837, 0.5748, 0.1914], ["O", "2i", 0.1063, 0.0699, 0.2841], ["O", "2i", 0.3116, 0.3454, 0.4668], ["O", "2i", 0.3801, 0.8691, 0.7733], ["O", "2i", 0.385, 0.3209, 0.9032]], "relaxed_in": "r²SCAN", "starting_structure": "a guess, made by putting other elements into another crystal's structure, and relaxing or resizing it with learned potentials"}, "ground_state": {"method": "r²SCAN", "program": "our DFT code", "energy_above_hull_meV_per_atom": 3}, "notes_on_the_results": {"notes": ["By their coarse meshes of k-points, the list's energies can be several meV off.", "The crystal's relaxation began in space group C2/m with 15 atoms in the primitive cell, and didn't keep that symmetry.", "The magnetic order is undecided, since the lowest states are too close to rank with confidence. One of them has a net moment of 1.0 μB per formula unit, and the values are for another. Spins are opposed in all of the Os–Os pairs at 2.43 Å. The spins form (1 0 −1) layers 1.3 to 2.2 Å apart, two up and two down.", "This is the lowest state found from 14 collinear starts. The list's distances and energies, per Os, are from rougher runs with fewer k-points, on the structure to which parallel spins first relaxed. With the two compared states relaxed and with the full k-points, this state lies 2.2 meV per Os below parallel spins. The order that is lowest in the list ends 2.3 meV per Os above this one. It seems to lack the change of structure that this one has. So that difference may be no coupling of the spins, and the pattern of the opposed spins is in doubt. The list leaves out further states, from +3.1 up.", "This order ends lower than in the list, after a relaxation that strains the crystal by up to 2.4% and shifts atoms by up to 0.34 Å.", "Parallel spins gain 8.6 meV per Os by a distortion that changes the crystal's symmetry, to which an opposed order led, and the comparison allows for that."]}}